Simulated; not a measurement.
{"series": "Clusters of 4 atoms on bare GaAs(110)", "what_changes": "the metal", "about": "These values are gathered from the members' own records, and the series may have further members that aren't given here. A pair of members is compared in the methods that have both. The methods disagree on it if two put it in opposite orders, each by more than any stated margin, and it's otherwise too close to tell if one is within that margin. Signs are counted likewise. A percentage is null where the mean size is within the margin. Agreement between methods doesn't show that they're right.", "quantities": [{"quantity": "heaped less flat, for the whole cluster (positive if flat is lower), in eV", "methods_and_checks": ["Slab DFT in our DFT code, on the lowest flat and heaped clusters that a search with learned potentials and DFT found. Each semilocal method relaxed those, and any hybrid's or VASP's values are single points. A positive binding is a gain. One that breaks or much stretches a bond of the slab counts as reacted, and is used only where no other was found, or where most clusters react. A cluster is heaped if an atom sits on top of others, or stands over 1.2 Å above one and clearly further from the slab, so an upright one counts. Any other is called flat, and can be tilted, puckered or even three-dimensional. Either may be a saddle. This method missed our own marks against measurements. In r²SCAN+rVV10, dimers' binding on metals had a median error of 47% (0.09 eV; always guessing the measured median gives 34%), too strong in 6 of 14, with the right sign in 10 of 11 changes over 0.1 eV. Lone atoms' binding, nearly all on metals, had a median error of 26% (0.53 eV; always guessing the measured median gives 15%), too strong in 21 of 26, with the right sign in 48 of 62 changes over 0.1 eV. Whether the flat cluster of six is the lower gave the observed wetting in 50 of 59 pairs, and wrongly said 'wets' in 9 and 'does not wet' in 0, while guessing that metals alone are wetted gets 50. No nitride, silica or passivated face was among these. The search can miss a form's lowest cluster, and the slab, its mesh or a sheet's cell can be too small. A search of twice the effort from another seed, on 25 random pairs whose surface mostly stays intact, ended over 0.1 eV lower for 8 of 129 structures and as much higher for 1 (by at most 1.2 eV, or 11% of that one's binding against free atoms). It found 6 forms that the first hadn't, and missed 3. With a denser mesh (and a metal one layer thicker) or a wider sheet, the binding per atom of 12 clusters of four against free atoms moved by at most 0.09 eV (2%). Heaped less flat moved by at most 0.11 eV (10% of its mean size), but for one case whose new search missed the lowest heap, by 2.0 eV."], "members": [{"member": "Ag", "note": "Its flat form's atoms differ in height by 1.0 Å, so that form isn't a level layer. Its own record lists doubts.", "r²SCAN+rVV10": 1.19, "PBEsol": 1.13, "rev-vdW-DF2": 0.89, "HSE06+D3(BJ)": 1.22}, {"member": "Al", "note": "Its flat form's atoms differ in height by 1.1 Å, so that form isn't a level layer. Its heaped form reaches 1.4 Å deeper than the flat one, into the surface or a hollow of it, and so isn't a mound on top. Its own record lists doubts.", "r²SCAN+rVV10": 0.3, "PBEsol": 0.01, "rev-vdW-DF2": 0.09, "HSE06+D3(BJ)": 0.01}, {"member": "Au", "note": "Its flat form's atoms differ in height by 0.9 Å, so that form isn't a level layer.", "r²SCAN+rVV10": 0.7, "PBEsol": 0.66, "rev-vdW-DF2": 0.54, "HSE06+D3(BJ)": 0.7}, {"member": "Bi", "r²SCAN+rVV10": 0.76, "PBEsol": 0.64, "rev-vdW-DF2": 0.64, "HSE06+D3(BJ)": 0.82, "r²SCAN+rVV10 in VASP": 0.76}, {"member": "Cu", "note": "Its flat form's atoms differ in height by 1.6 Å, so that form isn't a level layer. Its heaped form reaches 0.9 Å deeper than the flat one, into the surface or a hollow of it, and so isn't a mound on top. Its own record lists doubts.", "r²SCAN+rVV10": -0.04, "PBEsol": -0.07, "rev-vdW-DF2": -0.06, "HSE06+D3(BJ)": -0.17}, {"member": "In", "note": "Its flat form's atoms differ in height by 1.3 Å, so that form isn't a level layer. Its own record lists doubts.", "r²SCAN+rVV10": 0.98, "PBEsol": 0.96, "rev-vdW-DF2": 0.9, "HSE06+D3(BJ)": 1.03}, {"member": "Mg", "note": "Its flat form's atoms differ in height by 1.6 Å, so that form isn't a level layer. Its own record lists doubts.", "r²SCAN+rVV10": 1.58, "PBEsol": 1.35, "rev-vdW-DF2": 1.32, "HSE06+D3(BJ)": 1.59}, {"member": "Mn", "note": "Its flat form's atoms differ in height by 0.9 Å, so that form isn't a level layer. Its own record lists doubts.", "r²SCAN+rVV10": -0.11, "rev-vdW-DF2": 0.24, "HSE06+D3(BJ)": -0.27}, {"member": "Re", "note": "Its flat form's atoms differ in height by 1.5 Å, so that form isn't a level layer. A reacted structure lies 2.3 eV lower in r²SCAN+rVV10. Its own record lists doubts.", "r²SCAN+rVV10": 1.02, "PBEsol": 0.61, "rev-vdW-DF2": -0.07, "HSE06+D3(BJ)": 1.1}, {"member": "Sb", "r²SCAN+rVV10": 0.75, "PBEsol": 0.63, "rev-vdW-DF2": 0.65, "HSE06+D3(BJ)": 0.8}, {"member": "Sn", "note": "Its flat form's atoms differ in height by 0.9 Å, so that form isn't a level layer. Its own record lists doubts.", "r²SCAN+rVV10": 0.1, "PBEsol": 0.04, "rev-vdW-DF2": 0.01, "HSE06+D3(BJ)": 0.22, "r²SCAN+rVV10 in VASP": 0.1}, {"member": "Zn", "note": "Its flat form's atoms differ in height by 1.4 Å, so that form isn't a level layer. Its own record lists doubts.", "r²SCAN+rVV10": 0.37, "PBEsol": 0.24, "HSE06+D3(BJ)": 0.15}], "agreement": {"margin": 0.05, "all methods": {"on_each_member's_sign": {"agree": 7, "disagree": 2, "too_close_to_tell": 3}, "on_each_pair's_order": {"agree": 49, "disagree": 12, "too_close_to_tell": 5}}, "HSE06+D3(BJ) against r²SCAN+rVV10": {"on_each_member's_sign": {"agree": 10, "disagree": 0, "too_close_to_tell": 2}, "on_each_pair's_order": {"agree": 61, "disagree": 2, "too_close_to_tell": 3}, "mean_difference": -0.0333, "mean_absolute_difference_as_percent_of_the_mean_size": 15.2, "mean_absolute_difference_in_changes_between_members_as_percent_of_their_mean_size": 24.1}, "PBEsol against r²SCAN+rVV10": {"on_each_member's_sign": {"agree": 8, "disagree": 0, "too_close_to_tell": 3}, "on_each_pair's_order": {"agree": 47, "disagree": 0, "too_close_to_tell": 8}, "mean_difference": -0.137, "mean_absolute_difference_as_percent_of_the_mean_size": 19.4, "mean_absolute_difference_in_changes_between_members_as_percent_of_their_mean_size": 23.6}, "rev-vdW-DF2 against r²SCAN+rVV10": {"on_each_member's_sign": {"agree": 7, "disagree": 2, "too_close_to_tell": 2}, "on_each_pair's_order": {"agree": 41, "disagree": 9, "too_close_to_tell": 5}, "mean_difference": -0.189, "mean_absolute_difference_as_percent_of_the_mean_size": 36.9, "mean_absolute_difference_in_changes_between_members_as_percent_of_their_mean_size": 52.2}, "r²SCAN+rVV10 in VASP against r²SCAN+rVV10": {"on_each_member's_sign": {"agree": 2, "disagree": 0}, "on_each_pair's_order": {"agree": 1, "disagree": 0}, "mean_difference": 0.0, "mean_absolute_difference_as_percent_of_the_mean_size": 0.0, "mean_absolute_difference_in_changes_between_members_as_percent_of_their_mean_size": 0.0}}}, {"quantity": "binding per atom, against lone adatoms, in eV", "methods_and_checks": ["Slab DFT in our DFT code, on the lowest flat and heaped clusters that a search with learned potentials and DFT found. Each semilocal method relaxed those, and any hybrid's or VASP's values are single points. A positive binding is a gain. One that breaks or much stretches a bond of the slab counts as reacted, and is used only where no other was found, or where most clusters react. A cluster is heaped if an atom sits on top of others, or stands over 1.2 Å above one and clearly further from the slab, so an upright one counts. Any other is called flat, and can be tilted, puckered or even three-dimensional. Either may be a saddle. This method missed our own marks against measurements. In r²SCAN+rVV10, dimers' binding on metals had a median error of 47% (0.09 eV; always guessing the measured median gives 34%), too strong in 6 of 14, with the right sign in 10 of 11 changes over 0.1 eV. Lone atoms' binding, nearly all on metals, had a median error of 26% (0.53 eV; always guessing the measured median gives 15%), too strong in 21 of 26, with the right sign in 48 of 62 changes over 0.1 eV. Whether the flat cluster of six is the lower gave the observed wetting in 50 of 59 pairs, and wrongly said 'wets' in 9 and 'does not wet' in 0, while guessing that metals alone are wetted gets 50. No nitride, silica or passivated face was among these. The search can miss a form's lowest cluster, and the slab, its mesh or a sheet's cell can be too small. A search of twice the effort from another seed, on 25 random pairs whose surface mostly stays intact, ended over 0.1 eV lower for 8 of 129 structures and as much higher for 1 (by at most 1.2 eV, or 11% of that one's binding against free atoms). It found 6 forms that the first hadn't, and missed 3. With a denser mesh (and a metal one layer thicker) or a wider sheet, the binding per atom of 12 clusters of four against free atoms moved by at most 0.09 eV (2%). Heaped less flat moved by at most 0.11 eV (10% of its mean size), but for one case whose new search missed the lowest heap, by 2.0 eV."], "members": [{"member": "Ag", "note": "Its flat form's atoms differ in height by 1.0 Å, so that form isn't a level layer. Its own record lists doubts.", "r²SCAN+rVV10": 0.53, "PBEsol": 0.52, "rev-vdW-DF2": 0.49, "HSE06+D3(BJ)": 0.55}, {"member": "Al", "note": "Its flat form's atoms differ in height by 1.1 Å, so that form isn't a level layer. Its heaped form reaches 1.4 Å deeper than the flat one, into the surface or a hollow of it, and so isn't a mound on top. Its own record lists doubts.", "r²SCAN+rVV10": 0.68, "PBEsol": 0.54, "rev-vdW-DF2": 0.57, "HSE06+D3(BJ)": 0.71}, {"member": "Au", "note": "Its flat form's atoms differ in height by 0.9 Å, so that form isn't a level layer.", "r²SCAN+rVV10": 0.59, "PBEsol": 0.56, "rev-vdW-DF2": 0.5, "HSE06+D3(BJ)": 0.59}, {"member": "Bi", "r²SCAN+rVV10": 0.8, "PBEsol": 0.77, "rev-vdW-DF2": 0.75, "HSE06+D3(BJ)": 0.86}, {"member": "Cu", "note": "Its flat form's atoms differ in height by 1.6 Å, so that form isn't a level layer. Its heaped form reaches 0.9 Å deeper than the flat one, into the surface or a hollow of it, and so isn't a mound on top. Its own record lists doubts.", "r²SCAN+rVV10": 0.68, "rev-vdW-DF2": 0.68, "HSE06+D3(BJ)": 0.72}, {"member": "Fe", "note": "Its flat form's atoms differ in height by 1.4 Å, so that form isn't a level layer. A reacted structure lies 0.5 eV lower in r²SCAN+rVV10. Its own record lists doubts.", "r²SCAN+rVV10": 0.61, "HSE06+D3(BJ)": 0.49}, {"member": "In", "note": "Its flat form's atoms differ in height by 1.3 Å, so that form isn't a level layer. Its own record lists doubts.", "r²SCAN+rVV10": 0.28, "PBEsol": 0.32, "rev-vdW-DF2": 0.27, "HSE06+D3(BJ)": 0.27}, {"member": "Mg", "note": "Its flat form's atoms differ in height by 1.6 Å, so that form isn't a level layer. Its own record lists doubts.", "r²SCAN+rVV10": -0.02, "PBEsol": -0.03, "rev-vdW-DF2": -0.05, "HSE06+D3(BJ)": 0.01}, {"member": "Mn", "note": "Its flat form's atoms differ in height by 0.9 Å, so that form isn't a level layer. Its own record lists doubts.", "r²SCAN+rVV10": 0.2, "rev-vdW-DF2": 0.43, "HSE06+D3(BJ)": 0.11}, {"member": "Re", "note": "Its flat form's atoms differ in height by 1.5 Å, so that form isn't a level layer. A reacted structure lies 2.3 eV lower in r²SCAN+rVV10. Its own record lists doubts.", "r²SCAN+rVV10": 1.35, "PBEsol": 1.65, "rev-vdW-DF2": 1.57, "HSE06+D3(BJ)": 1.35}, {"member": "Sb", "r²SCAN+rVV10": 0.9, "PBEsol": 0.85, "rev-vdW-DF2": 0.82, "HSE06+D3(BJ)": 0.96}, {"member": "Sn", "note": "Its flat form's atoms differ in height by 0.9 Å, so that form isn't a level layer. Its own record lists doubts.", "r²SCAN+rVV10": 0.39, "PBEsol": 0.33, "rev-vdW-DF2": 0.32, "HSE06+D3(BJ)": 0.45}, {"member": "Zn", "note": "Its flat form's atoms differ in height by 1.4 Å, so that form isn't a level layer. Its own record lists doubts.", "r²SCAN+rVV10": 0.02, "PBEsol": 0.01, "rev-vdW-DF2": 0.0, "HSE06+D3(BJ)": -0.01}], "agreement": {"margin": 0.04, "all methods": {"on_each_member's_sign": {"agree": 11, "disagree": 0, "too_close_to_tell": 2}, "on_each_pair's_order": {"agree": 67, "disagree": 3, "too_close_to_tell": 8}}, "HSE06+D3(BJ) against r²SCAN+rVV10": {"on_each_member's_sign": {"agree": 11, "disagree": 0, "too_close_to_tell": 2}, "on_each_pair's_order": {"agree": 72, "disagree": 1, "too_close_to_tell": 5}, "mean_difference": 0.00385, "mean_absolute_difference_as_percent_of_the_mean_size": 7.8, "mean_absolute_difference_in_changes_between_members_as_percent_of_their_mean_size": 14.4}, "rev-vdW-DF2 against r²SCAN+rVV10": {"on_each_member's_sign": {"agree": 10, "disagree": 0, "too_close_to_tell": 2}, "on_each_pair's_order": {"agree": 61, "disagree": 2, "too_close_to_tell": 3}, "mean_difference": -0.00417, "mean_absolute_difference_as_percent_of_the_mean_size": 14.8, "mean_absolute_difference_in_changes_between_members_as_percent_of_their_mean_size": 24.9}, "PBEsol against r²SCAN+rVV10": {"on_each_member's_sign": {"agree": 8, "disagree": 0, "too_close_to_tell": 2}, "on_each_pair's_order": {"agree": 40, "disagree": 0, "too_close_to_tell": 5}, "mean_difference": 0.0, "mean_absolute_difference_as_percent_of_the_mean_size": 12.2, "mean_absolute_difference_in_changes_between_members_as_percent_of_their_mean_size": 22.4}}}, {"quantity": "energy per atom over the bulk metal, in eV", "methods_and_checks": ["Slab DFT in our DFT code, on the lowest flat and heaped clusters that a search with learned potentials and DFT found. Each semilocal method relaxed those, and any hybrid's or VASP's values are single points. A positive binding is a gain. One that breaks or much stretches a bond of the slab counts as reacted, and is used only where no other was found, or where most clusters react. A cluster is heaped if an atom sits on top of others, or stands over 1.2 Å above one and clearly further from the slab, so an upright one counts. Any other is called flat, and can be tilted, puckered or even three-dimensional. Either may be a saddle. This method missed our own marks against measurements. In r²SCAN+rVV10, dimers' binding on metals had a median error of 47% (0.09 eV; always guessing the measured median gives 34%), too strong in 6 of 14, with the right sign in 10 of 11 changes over 0.1 eV. Lone atoms' binding, nearly all on metals, had a median error of 26% (0.53 eV; always guessing the measured median gives 15%), too strong in 21 of 26, with the right sign in 48 of 62 changes over 0.1 eV. Whether the flat cluster of six is the lower gave the observed wetting in 50 of 59 pairs, and wrongly said 'wets' in 9 and 'does not wet' in 0, while guessing that metals alone are wetted gets 50. No nitride, silica or passivated face was among these. The search can miss a form's lowest cluster, and the slab, its mesh or a sheet's cell can be too small. A search of twice the effort from another seed, on 25 random pairs whose surface mostly stays intact, ended over 0.1 eV lower for 8 of 129 structures and as much higher for 1 (by at most 1.2 eV, or 11% of that one's binding against free atoms). It found 6 forms that the first hadn't, and missed 3. With a denser mesh (and a metal one layer thicker) or a wider sheet, the binding per atom of 12 clusters of four against free atoms moved by at most 0.09 eV (2%). Heaped less flat moved by at most 0.11 eV (10% of its mean size), but for one case whose new search missed the lowest heap, by 2.0 eV."], "members": [{"member": "Ag", "note": "Its flat form's atoms differ in height by 1.0 Å, so that form isn't a level layer. Its own record lists doubts.", "r²SCAN+rVV10": 0.77, "PBEsol": 0.69, "rev-vdW-DF2": 0.66}, {"member": "Al", "note": "Its flat form's atoms differ in height by 1.1 Å, so that form isn't a level layer. Its heaped form reaches 1.4 Å deeper than the flat one, into the surface or a hollow of it, and so isn't a mound on top. Its own record lists doubts.", "r²SCAN+rVV10": 0.76, "PBEsol": 0.75, "rev-vdW-DF2": 0.61}, {"member": "Au", "note": "Its flat form's atoms differ in height by 0.9 Å, so that form isn't a level layer.", "r²SCAN+rVV10": 0.76, "PBEsol": 0.67, "rev-vdW-DF2": 0.63}, {"member": "Cu", "note": "Its flat form's atoms differ in height by 1.6 Å, so that form isn't a level layer. Its heaped form reaches 0.9 Å deeper than the flat one, into the surface or a hollow of it, and so isn't a mound on top. Its own record lists doubts.", "r²SCAN+rVV10": 0.98, "PBEsol": 0.86, "rev-vdW-DF2": 0.83}, {"member": "Fe", "note": "Its flat form's atoms differ in height by 1.4 Å, so that form isn't a level layer. A reacted structure lies 0.5 eV lower in r²SCAN+rVV10. Its own record lists doubts.", "r²SCAN+rVV10": 1.48, "rev-vdW-DF2": 1.47}, {"member": "Mg", "note": "Its flat form's atoms differ in height by 1.6 Å, so that form isn't a level layer. Its own record lists doubts.", "r²SCAN+rVV10": 0.21, "PBEsol": 0.22, "rev-vdW-DF2": 0.13}, {"member": "Re", "note": "Its flat form's atoms differ in height by 1.5 Å, so that form isn't a level layer. A reacted structure lies 2.3 eV lower in r²SCAN+rVV10. Its own record lists doubts.", "r²SCAN+rVV10": 2.78, "PBEsol": 2.49, "rev-vdW-DF2": 2.52}, {"member": "Zn", "note": "Its flat form's atoms differ in height by 1.4 Å, so that form isn't a level layer. Its own record lists doubts.", "r²SCAN+rVV10": 0.64, "PBEsol": 0.6, "rev-vdW-DF2": 0.43}], "agreement": {"margin": 0.04, "all methods": {"on_each_member's_sign": {"agree": 8, "disagree": 0}, "on_each_pair's_order": {"agree": 25, "disagree": 1, "too_close_to_tell": 2}}, "rev-vdW-DF2 against r²SCAN+rVV10": {"on_each_member's_sign": {"agree": 8, "disagree": 0}, "on_each_pair's_order": {"agree": 25, "disagree": 0, "too_close_to_tell": 3}, "mean_difference": -0.137, "mean_absolute_difference_as_percent_of_the_mean_size": 13.1, "mean_absolute_difference_in_changes_between_members_as_percent_of_their_mean_size": 11.1}, "PBEsol against r²SCAN+rVV10": {"on_each_member's_sign": {"agree": 7, "disagree": 0}, "on_each_pair's_order": {"agree": 18, "disagree": 0, "too_close_to_tell": 3}, "mean_difference": -0.0886, "mean_absolute_difference_as_percent_of_the_mean_size": 9.3, "mean_absolute_difference_in_changes_between_members_as_percent_of_their_mean_size": 13.9}}}]}